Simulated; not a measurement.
{"kind": "a ferroelectric domain wall in a random alloy", "material": "Al₀.₅₀₀Sc₀.₂₅₀B₀.₂₅₀N", "phase": "wurtzite (P6₃mc), whose non-polar parent has flat hexagonal layers. That phase is assumed, and needn't be the stable one, nor switch in practice", "condition": "on its own relaxed lattice", "wall": "180° wall on (11-20), the armchair inversion boundary", "method": "Plane-wave PAW DFT at 0 K, with no applied field and no zero-point energy, in the DFT code, whose builds are named with the runs below. The main method is r²SCAN+rVV10, on whose forces the structures were relaxed. The periodic cell has 240 sites and two walls, and is 24 Å long. The learned potential PET-MAD proposed some starts and steps.", "no_result": "On relaxing in r²SCAN+rVV10, even a single domain didn't stay polar throughout. In its two polarities, 0 and 2 of its 60 rows went nearly halfway to reversing, or further.", "run_times": ["r²SCAN+rVV10 relaxation of the unit cell, with starts or steps proposed by the learned potential PET-MAD, and its Berry phases (4 atoms): 26 s on 8 vCPUs (AMD EPYC).", "r²SCAN+rVV10 relaxations and elastic bands of a clean wall in the DFT code, with starts or steps proposed by the learned potential PET-MAD (60 atoms): 322 s on 8 vCPUs (AMD EPYC).", "r²SCAN+rVV10 single points, with a search for lower electronic states (60 atoms): 61 s on 8 vCPUs (AMD EPYC).", "r²SCAN+rVV10 relaxations of the alloy's two single domains, in the DFT code, with starts or steps proposed by the learned potential PET-MAD (240 atoms): 1,479 s on 16 vCPUs (AMD EPYC 9755)."]}